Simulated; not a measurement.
{"formula": "CsBe2P3O10", "space_group": "C2/c", "property": "orbital make-up of the electronic states", "method": {"name": "r²SCAN, with Löwdin's projections of the states", "program": "our DFT code", "known_error": "In our tests on 61 crystals, our DFT code and VASP agreed within 0.05 eV on a centre and 1 point on a share nine times in ten, but another choice of orbitals often changes a share by 10 to 60% of itself, and typically moves a centre by 0.1 eV, or by 0.3 for an early metal's d and 0.7 for a metal's p."}, "notes": ["Our DFT code projects the states on free atoms' orbitals, made orthogonal by Löwdin's method, and our own script averages over energy, so counts and shares are approximate.", "A shell's centre is the mean energy of the middle 80% of its filled states, over all its element's atoms, and its marks are the means around their 10% and 90% points. Its count includes its share of the bonds, so a formally empty shell has one too.", "What a shell has below the lowest energy that is counted, as in the 2s bands of N, O and F, is left out, so its count can be short.", "Energies are from the valence-band top, and states are counted down to −12 eV, or −17 for Cs 5p. A shell may have gaps between its marks, so its centre is a mean and needn't be a level. Weight in a distant band can pull a mark far out, and the centre too.", "The shares of the highest filled and the lowest empty state are means over any states that are degenerate with them. Those within 0.3 eV can differ, since a flatter band nearby can outweigh that state.", "The empty d shell of Cs isn't projected on, so the other atoms' shares take in part of that weight.", "These states are calculated without spin–orbit coupling, which would split Cs 5p.", "The remaining notes are on the crystal's structure and ground state.", "The gap in r²SCAN is typically 20 to 30% too narrow, by our tests."], "caution": "Some of these results are doubtful; see the notes after them.", "values": {"filled_shells": {"Cs 5p": {"electrons_per_atom": 6.0, "centre_eV": -5.16, "lower_mark_eV": -5.5, "upper_mark_eV": -4.0}, "P 3p": {"electrons_per_atom": 1.1, "centre_eV": -5.35, "lower_mark_eV": -8.7, "upper_mark_eV": -2.2}, "O 2p": {"electrons_per_atom": 5.0, "centre_eV": -2.84, "lower_mark_eV": -6.7, "upper_mark_eV": -0.6}}, "shares_within_0.3_eV_of_the_valence_band_top_percent": {"O 2p": 98, "the rest": 2}, "shares_within_0.3_eV_of_the_conduction_band_bottom_percent": {"O 2p": 3, "the rest": 96}, "shares_of_the_highest_filled_state_percent": {"O 2p": 98, "the rest": 2}, "shares_of_the_lowest_empty_state_percent": {"O 2p": 2, "the rest": 98}}, "structure": {"cell": {"a": 12.244, "b": 8.878, "c": 9.027, "beta": 115.51}, "sites": [["Cs", "4e", 0, 0.2073, 0.25], ["Be", "8f", 0.2517, 0.0491, 0.0688], ["P", "4e", 0, 0.6376, 0.25], ["P", "8f", 0.1907, 0.1787, 0.755], ["O", "8f", 0.0554, 0.2539, 0.6597], ["O", "8f", 0.1003, 0.4519, 0.8772], ["O", "8f", 0.1803, 0.0652, 0.8731], ["O", "8f", 0.2119, 0.1093, 0.6176], ["O", "8f", 0.2251, 0.1911, 0.1626]], "relaxed_in": "r²SCAN", "starting_structure": "a guess, made by putting other elements into another crystal's structure, and relaxing or resizing it with learned potentials"}, "ground_state": {"method": "r²SCAN", "program": "our DFT code", "energy_above_hull_meV_per_atom": 0, "magnetic_order": "none"}, "notes_on_the_results": {"notes": ["The highest energy at which Cs 5p holds most of the states is −5.13 eV, with no empty range between that and the next filled states.", "The rest of the states lies in shells that aren't named, such as most elements' outer s, or in no orbital, as between the atoms. At the conduction-band bottom it is so large that the named shells are a poor description. Most metals' empty p shells aren't projected on, so their neighbours' counts and shares take in part of that weight."]}, "run_times": {"this_property": ["Our DFT code, r²SCAN single point with density of states (32 atoms, 48 k-points, 448-point k-mesh for the density of states): 1.9 min on 16 vCPUs (Intel Xeon)."]}}